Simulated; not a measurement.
{"series": "Thermal ALD from MoO2Cl2 and SiH4", "what_changes": "the film or its face", "about": "These values are gathered from the members' own records, and the series may have further members that aren't given here. A pair of members is compared in the methods that have both. The methods disagree on it if two put it in opposite orders, each by more than any stated margin, and it's otherwise too close to tell if one is within that margin. Signs are counted likewise. A percentage is null where the mean size is within the margin. Agreement between methods doesn't show that they're right.", "quantities": [{"quantity": "the lowest temperature at which the film grows, limited or not, in K", "methods_and_checks": ["Our own mean-field simulations of thermal ALD on one face of the film, every 25 °C from 50 to 650 °C, with rate constants from plane-wave DFT: rev-vdW-DF2's structures and vibrations, and each functional's single points. Doses are 10 Pa of the precursor for 2 s and 100 Pa of each co-reactant for 10 s. optB88-vdW is close kin to rev-vdW-DF2, and RPBE has no dispersion, which can give a molecule a false barrier to landing. The model has only the film's own surface and buries free carbon only where a quantity says so, so it can miss the decomposition that ends a real window. It assumes that by-products never return, so that an uphill cycle can run, that a dose of Si or B limits itself, and that just one layer of a compound film can react in a cycle, and mixes freely. It also assumes that H and a co-reactant's own species don't crowd the precursor's, though in DFT's layers they do. Many windows rest on that, so a note gives rev-vdW-DF2's value with shared crowding where it differs. Each cycle has its own list of steps, whose choice can change a carbon-bearing precursor's growth hundreds of times, and decide whether there is any. A full layer can jam, since a step's products need their whole size in it, which can give a false lack of growth. Growth can be very sensitive to those sizes: making one residue 7% smaller cut one cycle's a hundredfold, and giving fragments that differ only in H their own sizes, in place of one, moved some onsets by over 200 K, in several functionals alike. Growth counts as the film's where it's near its composition, the precursor doesn't go on depositing with its residues, and no one foreign solid stays favoured, with over one atom a nm² of its foreign elements on the face, through all the doses (in unlimited growth, the precursor's) of the last cycle, or of most of the last ones where they swing. One usually is after some dose, so a real film may be impure. Growth doesn't count as self-limited where a longer dose of the precursor, or of a co-reactant with Al or Zn, was found to raise the deposit steeply, to several layers. All four functionals put every checked deposition from a halide, a carbonyl or RuO4 too far uphill, by about half of its enthalpy's mean size, so a lack of growth, or etching, may be false even where they agree. This model missed our pass mark against published processes (70% of each outcome right, and temperatures within 50 K, better than guessing their median and 75% in order). So did an earlier version, whose cases guided its changes. It ran at its own doses, on flat faces, and is fitted to no case, but wasn't built blind to any. Growth counted, self-limited or not, at any temperature that the paper tried, unless one foreign solid stayed favoured. The figures are rev-vdW-DF2's. Its new cases are too few for a pass. Of 6 processes that grew the metal, it grew it in 3, but all of those are just old cases with one more dose. In 6 that grew an oxide or a nitride, it grew no metal, but nothing else either. For 7 precursors, its temperatures of decomposition were a mean 219 K from the published ones (42% of the absolute temperature; +162 K with its sign), or 120 K (23%; +40 K) if their carbon can become graphite, against 85 K for guessing their median. Many of the published ones are only upper bounds, and one is disputed. On the old cases, which are no test of the changes, it grew the metal in 19 of the 24 that did (RPBE in 4, and rev-vdW-DF2 in 2 if every adsorbate crowds every other), and wrongly in 3 of the 11 that didn't. It was off by 78 K (16%; +58 K) in 18 lowest reported temperatures of growth, against 47 K for guessing, and by 267 K (50%; +255 K) in 8 of decomposition, or 126 K (24%; +37 K) with graphite, against 86 K. Temperatures outside 50 to 650 °C count as those ends, and without graphite 9 of the 15 precursors didn't decompose below 650 °C. Most of the processes that grew the metal burn the ligands of Ru, Rh or Ir, and none confirms the model's growth from a chloride, or of a silicide or an aluminide. The model also missed our pass mark on published processes for Co, Cu, Ni, Pt, W and four nitrides, with no silicide or aluminide among them. They were listed beforehand, but the model was then changed after runs on closely related cycles, and a few weren't calculated. In rev-vdW-DF2 it grew the metal in 13 of 15 that did (7 if every adsorbate crowds every other, and 4 in RPBE), though two of those were only a Cu precursor's own decomposition. The count stayed at 13 until more of nitrogen's steps were added, which made it 14, but that came after these results had been seen, so the gain is no test. It grew the metal in just 2 of 12 more that had been set aside as poorer tests. It grew a conducting nitride in 2 of 10 that did, and only from 450 °C. Of 28 that gave an oxide, another nitride or nothing, it wrongly grew the conductor in 11 (4 with that crowding), and nothing in 14. With O₂ or O₃ as the only co-reactant, all 12 processes of Co, Cu, Ni and W really gave oxides, but it gave the metal in 7. It was off by a mean 122 K (23% of the absolute temperature; +89 K with its sign) in 11 lowest reported temperatures of growth, most of all on the nitrides, against 79 K for guessing their median. In 11 temperatures of decomposition, many only bounds and none on Cu or Ni, it was off by 264 K (51%; +264 K), or 135 K (26%; +84 K) with graphite, against 66 K. Those figures count as 650 °C the 2 that didn't grow below that, and the 7 that didn't decompose (1 with graphite)."], "members": [{"member": "Mo(110)", "note": "None up to 923 K in rev-vdW-DF2, r²SCAN+rVV10 and optB88-vdW. The cycles already deposit from 798 K in RPBE (solid Mo3Si), and only the favouring of that solid keeps this from counting. How much of it would form wasn't calculated. SiO leaves as fast as its vapour pressure in the model allows at 525 to 550 °C in RPBE. That rate is an upper bound, and the pressure can be several powers of ten off, so any etching, onset or end of growth there is unsure. Near or below the simulated amounts of O*, DFT's layers rebuild the face or react, so their saturation is unsure, and a real face may go on reacting."}, {"member": "Mo(111)", "note": "None up to 923 K in rev-vdW-DF2, r²SCAN+rVV10 and optB88-vdW. The cycles already deposit from 848 K in rev-vdW-DF2 (solid SiO2), 873 K in optB88-vdW (solid SiO2) and 723 K in RPBE (solid SiO2), and only the favouring of that solid keeps this from counting. How much of it would form wasn't calculated. MoO2Cl or MoO3 or SiO leaves as fast as its vapour pressure in the model allows at 550 to 650 °C in rev-vdW-DF2; 500 °C in r²SCAN+rVV10; 475 to 650 °C in optB88-vdW; 425 to 550 °C in RPBE. That rate is an upper bound, and the pressure can be several powers of ten off, so any etching, onset or end of growth there is unsure. In rev-vdW-DF2 at 250 to 650 °C the cycles leave over 1.5 units of adsorbed oxide on each nm². Its crowding is from DFT's layers, which from 5 or 6 units a nm² are two storeys of linked oxide, so a real face may go on oxidising. Those curves are unsure among O*, and any oxyhalides keep their footprints. "}, {"member": "Mo(321)", "note": "None up to 923 K in rev-vdW-DF2, r²SCAN+rVV10 and optB88-vdW. The cycles already deposit from 848 K in rev-vdW-DF2 (solid SiO2), 873 K in optB88-vdW (solid SiO2) and 723 K in RPBE (solid SiO2), and only the favouring of that solid keeps this from counting. How much of it would form wasn't calculated. In the model all sites are alike, and each fragment and top has the best place that was found, so on this face every site can act as the step's edge, and the terraces have no paths of their own. MoO3 or SiO leaves as fast as its vapour pressure in the model allows at 550 to 650 °C in rev-vdW-DF2; 550 to 650 °C in optB88-vdW; 425 to 525 °C in RPBE. That rate is an upper bound, and the pressure can be several powers of ten off, so any etching, onset or end of growth there is unsure. In rev-vdW-DF2 at 50 to 75 and 175 to 225 °C the cycles leave over 1.5 units of adsorbed oxide on each nm². It's crowded by its footprint, a rough rule on which the growth can depend strongly. Near or below the simulated amounts of O*, DFT's layers rebuild the face or react, so their saturation is unsure, and a real face may go on reacting.", "RPBE": 798.0}, {"member": "Mo₃Si(110)", "note": "None up to 923 K in rev-vdW-DF2, r²SCAN+rVV10, optB88-vdW and RPBE. SiO leaves as fast as its vapour pressure in the model allows at 550 to 650 °C in rev-vdW-DF2; 550 to 650 °C in optB88-vdW; 425 to 550 °C in RPBE. That rate is an upper bound, and the pressure can be several powers of ten off, so any etching, onset or end of growth there is unsure. Near or below the simulated amounts of O*, DFT's layers rebuild the face or react, so their saturation is unsure, and a real face may go on reacting."}, {"member": "Mo₅Si₃(110)", "note": "None up to 923 K in rev-vdW-DF2, r²SCAN+rVV10, optB88-vdW and RPBE. MoOCl2 or SiO leaves as fast as its vapour pressure in the model allows at 550 to 650 °C in rev-vdW-DF2; 350 °C in r²SCAN+rVV10; 550 to 650 °C in optB88-vdW; 425 to 550 °C in RPBE. That rate is an upper bound, and the pressure can be several powers of ten off, so any etching, onset or end of growth there is unsure. Near or below the simulated amounts of O*, DFT's layers rebuild the face or react, so their saturation is unsure, and a real face may go on reacting."}, {"member": "hexagonal MoSi₂(10-11)", "note": "None up to 923 K in rev-vdW-DF2, r²SCAN+rVV10 and optB88-vdW. The cycles already deposit from 848 K in rev-vdW-DF2 (solid SiO2), 848 K in optB88-vdW (solid SiO2) and 723 K in RPBE (solid SiO2), and only the favouring of that solid keeps this from counting. How much of it would form wasn't calculated. SiO leaves as fast as its vapour pressure in the model allows at 550 to 650 °C in rev-vdW-DF2; 550 to 650 °C in optB88-vdW; 425 to 525 °C in RPBE. That rate is an upper bound, and the pressure can be several powers of ten off, so any etching, onset or end of growth there is unsure. Near or below the simulated amounts of O*, DFT's layers rebuild the face or react, so their saturation is unsure, and a real face may go on reacting.", "RPBE": 798.0}, {"member": "tetragonal MoSi₂(110)", "note": "None up to 923 K in rev-vdW-DF2, r²SCAN+rVV10 and optB88-vdW. The cycles already deposit from 848 K in rev-vdW-DF2 (solid SiO2), 848 K in optB88-vdW (solid SiO2) and 723 K in RPBE (solid SiO2), and only the favouring of that solid keeps this from counting. How much of it would form wasn't calculated. SiO leaves as fast as its vapour pressure in the model allows at 550 to 650 °C in rev-vdW-DF2; 550 to 650 °C in optB88-vdW; 425 to 550 °C in RPBE. That rate is an upper bound, and the pressure can be several powers of ten off, so any etching, onset or end of growth there is unsure. At 400 °C in RPBE the cycles don't settle, but swing, and their mean is given. Such swings need the model's uniform layer, and may not be real.", "RPBE": 773.0}, {"member": "tetragonal MoSi₂(112)", "note": "None up to 923 K in rev-vdW-DF2, r²SCAN+rVV10, optB88-vdW and RPBE. The cycles already deposit from 848 K in rev-vdW-DF2 (solid SiO2) and 873 K in optB88-vdW (solid SiO2), and only the favouring of that solid keeps this from counting. How much of it would form wasn't calculated. SiO leaves as fast as its vapour pressure in the model allows at 550 to 650 °C in rev-vdW-DF2; 550 to 650 °C in optB88-vdW; 425 to 475 °C in RPBE. That rate is an upper bound, and the pressure can be several powers of ten off, so any etching, onset or end of growth there is unsure. Near or below the simulated amounts of O*, DFT's layers rebuild the face or react, so their saturation is unsure, and a real face may go on reacting."}]}, {"quantity": "the width of the film's window of self-limited growth up to 400 °C, in K (25 for each temperature in it)", "methods_and_checks": ["Our own mean-field simulations of thermal ALD on one face of the film, every 25 °C from 50 to 650 °C, with rate constants from plane-wave DFT: rev-vdW-DF2's structures and vibrations, and each functional's single points. Doses are 10 Pa of the precursor for 2 s and 100 Pa of each co-reactant for 10 s. optB88-vdW is close kin to rev-vdW-DF2, and RPBE has no dispersion, which can give a molecule a false barrier to landing. The model has only the film's own surface and buries free carbon only where a quantity says so, so it can miss the decomposition that ends a real window. It assumes that by-products never return, so that an uphill cycle can run, that a dose of Si or B limits itself, and that just one layer of a compound film can react in a cycle, and mixes freely. It also assumes that H and a co-reactant's own species don't crowd the precursor's, though in DFT's layers they do. Many windows rest on that, so a note gives rev-vdW-DF2's value with shared crowding where it differs. Each cycle has its own list of steps, whose choice can change a carbon-bearing precursor's growth hundreds of times, and decide whether there is any. A full layer can jam, since a step's products need their whole size in it, which can give a false lack of growth. Growth can be very sensitive to those sizes: making one residue 7% smaller cut one cycle's a hundredfold, and giving fragments that differ only in H their own sizes, in place of one, moved some onsets by over 200 K, in several functionals alike. Growth counts as the film's where it's near its composition, the precursor doesn't go on depositing with its residues, and no one foreign solid stays favoured, with over one atom a nm² of its foreign elements on the face, through all the doses (in unlimited growth, the precursor's) of the last cycle, or of most of the last ones where they swing. One usually is after some dose, so a real film may be impure. Growth doesn't count as self-limited where a longer dose of the precursor, or of a co-reactant with Al or Zn, was found to raise the deposit steeply, to several layers. All four functionals put every checked deposition from a halide, a carbonyl or RuO4 too far uphill, by about half of its enthalpy's mean size, so a lack of growth, or etching, may be false even where they agree. This model missed our pass mark against published processes (70% of each outcome right, and temperatures within 50 K, better than guessing their median and 75% in order). So did an earlier version, whose cases guided its changes. It ran at its own doses, on flat faces, and is fitted to no case, but wasn't built blind to any. Growth counted, self-limited or not, at any temperature that the paper tried, unless one foreign solid stayed favoured. The figures are rev-vdW-DF2's. Its new cases are too few for a pass. Of 6 processes that grew the metal, it grew it in 3, but all of those are just old cases with one more dose. In 6 that grew an oxide or a nitride, it grew no metal, but nothing else either. For 7 precursors, its temperatures of decomposition were a mean 219 K from the published ones (42% of the absolute temperature; +162 K with its sign), or 120 K (23%; +40 K) if their carbon can become graphite, against 85 K for guessing their median. Many of the published ones are only upper bounds, and one is disputed. On the old cases, which are no test of the changes, it grew the metal in 19 of the 24 that did (RPBE in 4, and rev-vdW-DF2 in 2 if every adsorbate crowds every other), and wrongly in 3 of the 11 that didn't. It was off by 78 K (16%; +58 K) in 18 lowest reported temperatures of growth, against 47 K for guessing, and by 267 K (50%; +255 K) in 8 of decomposition, or 126 K (24%; +37 K) with graphite, against 86 K. Temperatures outside 50 to 650 °C count as those ends, and without graphite 9 of the 15 precursors didn't decompose below 650 °C. Most of the processes that grew the metal burn the ligands of Ru, Rh or Ir, and none confirms the model's growth from a chloride, or of a silicide or an aluminide. The model also missed our pass mark on published processes for Co, Cu, Ni, Pt, W and four nitrides, with no silicide or aluminide among them. They were listed beforehand, but the model was then changed after runs on closely related cycles, and a few weren't calculated. In rev-vdW-DF2 it grew the metal in 13 of 15 that did (7 if every adsorbate crowds every other, and 4 in RPBE), though two of those were only a Cu precursor's own decomposition. The count stayed at 13 until more of nitrogen's steps were added, which made it 14, but that came after these results had been seen, so the gain is no test. It grew the metal in just 2 of 12 more that had been set aside as poorer tests. It grew a conducting nitride in 2 of 10 that did, and only from 450 °C. Of 28 that gave an oxide, another nitride or nothing, it wrongly grew the conductor in 11 (4 with that crowding), and nothing in 14. With O₂ or O₃ as the only co-reactant, all 12 processes of Co, Cu, Ni and W really gave oxides, but it gave the metal in 7. It was off by a mean 122 K (23% of the absolute temperature; +89 K with its sign) in 11 lowest reported temperatures of growth, most of all on the nitrides, against 79 K for guessing their median. In 11 temperatures of decomposition, many only bounds and none on Cu or Ni, it was off by 264 K (51%; +264 K), or 135 K (26%; +84 K) with graphite, against 66 K. Those figures count as 650 °C the 2 that didn't grow below that, and the 7 that didn't decompose (1 with graphite)."], "members": [{"member": "Mo(110)", "note": "SiO leaves as fast as its vapour pressure in the model allows at 525 to 550 °C in RPBE. That rate is an upper bound, and the pressure can be several powers of ten off, so any etching, onset or end of growth there is unsure. Near or below the simulated amounts of O*, DFT's layers rebuild the face or react, so their saturation is unsure, and a real face may go on reacting.", "rev-vdW-DF2": 0.0, "r²SCAN+rVV10": 0.0, "optB88-vdW": 0.0, "RPBE": 0.0}, {"member": "Mo(111)", "note": "MoO2Cl or MoO3 or SiO leaves as fast as its vapour pressure in the model allows at 550 to 650 °C in rev-vdW-DF2; 500 °C in r²SCAN+rVV10; 475 to 650 °C in optB88-vdW; 425 to 550 °C in RPBE. That rate is an upper bound, and the pressure can be several powers of ten off, so any etching, onset or end of growth there is unsure. In rev-vdW-DF2 at 250 to 650 °C the cycles leave over 1.5 units of adsorbed oxide on each nm². Its crowding is from DFT's layers, which from 5 or 6 units a nm² are two storeys of linked oxide, so a real face may go on oxidising. Those curves are unsure among O*, and any oxyhalides keep their footprints. ", "rev-vdW-DF2": 0.0, "r²SCAN+rVV10": 0.0, "optB88-vdW": 0.0, "RPBE": 0.0}, {"member": "Mo(321)", "note": "In the model all sites are alike, and each fragment and top has the best place that was found, so on this face every site can act as the step's edge, and the terraces have no paths of their own. MoO3 or SiO leaves as fast as its vapour pressure in the model allows at 550 to 650 °C in rev-vdW-DF2; 550 to 650 °C in optB88-vdW; 425 to 525 °C in RPBE. That rate is an upper bound, and the pressure can be several powers of ten off, so any etching, onset or end of growth there is unsure. In rev-vdW-DF2 at 50 to 75 and 175 to 225 °C the cycles leave over 1.5 units of adsorbed oxide on each nm². It's crowded by its footprint, a rough rule on which the growth can depend strongly. Near or below the simulated amounts of O*, DFT's layers rebuild the face or react, so their saturation is unsure, and a real face may go on reacting.", "rev-vdW-DF2": 0.0, "r²SCAN+rVV10": 0.0, "optB88-vdW": 0.0, "RPBE": 0.0}, {"member": "Mo₃Si(110)", "note": "SiO leaves as fast as its vapour pressure in the model allows at 550 to 650 °C in rev-vdW-DF2; 550 to 650 °C in optB88-vdW; 425 to 550 °C in RPBE. That rate is an upper bound, and the pressure can be several powers of ten off, so any etching, onset or end of growth there is unsure. Near or below the simulated amounts of O*, DFT's layers rebuild the face or react, so their saturation is unsure, and a real face may go on reacting.", "rev-vdW-DF2": 0.0, "r²SCAN+rVV10": 0.0, "optB88-vdW": 0.0, "RPBE": 0.0}, {"member": "Mo₅Si₃(110)", "note": "MoOCl2 or SiO leaves as fast as its vapour pressure in the model allows at 550 to 650 °C in rev-vdW-DF2; 350 °C in r²SCAN+rVV10; 550 to 650 °C in optB88-vdW; 425 to 550 °C in RPBE. That rate is an upper bound, and the pressure can be several powers of ten off, so any etching, onset or end of growth there is unsure. Near or below the simulated amounts of O*, DFT's layers rebuild the face or react, so their saturation is unsure, and a real face may go on reacting.", "rev-vdW-DF2": 0.0, "r²SCAN+rVV10": 0.0, "optB88-vdW": 0.0, "RPBE": 0.0}, {"member": "hexagonal MoSi₂(10-11)", "note": "SiO leaves as fast as its vapour pressure in the model allows at 550 to 650 °C in rev-vdW-DF2; 550 to 650 °C in optB88-vdW; 425 to 525 °C in RPBE. That rate is an upper bound, and the pressure can be several powers of ten off, so any etching, onset or end of growth there is unsure. Near or below the simulated amounts of O*, DFT's layers rebuild the face or react, so their saturation is unsure, and a real face may go on reacting.", "rev-vdW-DF2": 0.0, "r²SCAN+rVV10": 0.0, "optB88-vdW": 0.0, "RPBE": 0.0}, {"member": "tetragonal MoSi₂(110)", "note": "SiO leaves as fast as its vapour pressure in the model allows at 550 to 650 °C in rev-vdW-DF2; 550 to 650 °C in optB88-vdW; 425 to 550 °C in RPBE. That rate is an upper bound, and the pressure can be several powers of ten off, so any etching, onset or end of growth there is unsure. At 400 °C in RPBE the cycles don't settle, but swing, and their mean is given. Such swings need the model's uniform layer, and may not be real.", "rev-vdW-DF2": 0.0, "r²SCAN+rVV10": 0.0, "optB88-vdW": 0.0, "RPBE": 0.0}, {"member": "tetragonal MoSi₂(112)", "note": "SiO leaves as fast as its vapour pressure in the model allows at 550 to 650 °C in rev-vdW-DF2; 550 to 650 °C in optB88-vdW; 425 to 475 °C in RPBE. That rate is an upper bound, and the pressure can be several powers of ten off, so any etching, onset or end of growth there is unsure. Near or below the simulated amounts of O*, DFT's layers rebuild the face or react, so their saturation is unsure, and a real face may go on reacting.", "rev-vdW-DF2": 0.0, "r²SCAN+rVV10": 0.0, "optB88-vdW": 0.0, "RPBE": 0.0}], "agreement": {"margin": 25.0, "all methods but RPBE": {"on_each_member's_sign": {"agree": 0, "disagree": 0, "too_close_to_tell": 8}, "on_each_pair's_order": {"agree": 0, "disagree": 0, "too_close_to_tell": 28}}, "all methods": {"on_each_member's_sign": {"agree": 0, "disagree": 0, "too_close_to_tell": 8}, "on_each_pair's_order": {"agree": 0, "disagree": 0, "too_close_to_tell": 28}}, "r²SCAN+rVV10 against rev-vdW-DF2": {"on_each_member's_sign": {"agree": 0, "disagree": 0, "too_close_to_tell": 8}, "on_each_pair's_order": {"agree": 0, "disagree": 0, "too_close_to_tell": 28}, "mean_difference": 0.0, "mean_absolute_difference_as_percent_of_the_mean_size": null, "mean_absolute_difference_in_changes_between_members_as_percent_of_their_mean_size": null}, "optB88-vdW against rev-vdW-DF2": {"on_each_member's_sign": {"agree": 0, "disagree": 0, "too_close_to_tell": 8}, "on_each_pair's_order": {"agree": 0, "disagree": 0, "too_close_to_tell": 28}, "mean_difference": 0.0, "mean_absolute_difference_as_percent_of_the_mean_size": null, "mean_absolute_difference_in_changes_between_members_as_percent_of_their_mean_size": null}, "RPBE against rev-vdW-DF2": {"on_each_member's_sign": {"agree": 0, "disagree": 0, "too_close_to_tell": 8}, "on_each_pair's_order": {"agree": 0, "disagree": 0, "too_close_to_tell": 28}, "mean_difference": 0.0, "mean_absolute_difference_as_percent_of_the_mean_size": null, "mean_absolute_difference_in_changes_between_members_as_percent_of_their_mean_size": null}}}]}